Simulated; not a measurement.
{"formula": "YRh2GaGe", "space_group": "I4mm", "property": "orbital make-up of the electronic states", "method": {"name": "r²SCAN, with Löwdin's projections of the states", "program": "our DFT code", "known_error": "In our tests on 61 crystals, our DFT code and VASP agreed within 0.05 eV on a centre and 1 point on a share nine times in ten, but another choice of orbitals often changes a share by 10 to 60% of itself, and typically moves a centre by 0.1 eV, or by 0.3 for an early metal's d and 0.7 for a metal's p."}, "notes": ["Our DFT code projects the states on free atoms' orbitals, made orthogonal by Löwdin's method, and our own script averages over energy, so counts and shares are approximate.", "A shell's centre is the mean energy of the middle 80% of its filled states, over all its element's atoms, and its marks are the means around their 10% and 90% points. Its count includes its share of the bonds, so a formally empty shell has one too.", "Energies are from the Fermi level, and states are counted down to −12 eV, or −17 for Y 4d, Ga 4s, Ga 4p, Ge 4s and Ge 4p. A shell may have gaps between its marks, so its centre is a mean and needn't be a level. Weight in a distant band can pull a mark far out, and the centre too.", "Densities of states are of both spins, and are converged to about 5%, except beside narrow peaks and in dips. Those at the Fermi level are averaged over about 0.1 eV, so beside a steep edge they take in its tail.", "The rest of the states lies in shells that aren't named, such as most elements' outer s, or in no orbital, as between the atoms. Most metals' empty p shells aren't projected on, so their neighbours' counts and shares take in part of that weight.", "The d shell of Y is wide enough to take in part of the neighbours' states, so its weight in the filled states and at the Fermi level can be too high."], "structure": {"cell": {"a": 4.156, "c": 10.14}, "sites": [["Y", "2a", 0, 0, 0], ["Rh", "4b", 0, 0.5, 0.2472], ["Ga", "2a", 0, 0, 0.3757], ["Ge", "2a", 0, 0, 0.6246]], "relaxed_in": "r²SCAN", "starting_structure": "a guess, made by putting other elements into another crystal's structure, and relaxing or resizing it with learned potentials"}, "values": {"filled_shells": {"Y 4d": {"electrons_per_atom": 1.9, "centre_eV": -2.68, "lower_mark_eV": -7.4, "upper_mark_eV": -0.3}, "Rh 4d": {"electrons_per_atom": 8.3, "centre_eV": -2.84, "lower_mark_eV": -4.9, "upper_mark_eV": -1.3}, "Ga 4s": {"electrons_per_atom": 1.1, "centre_eV": -7.07, "lower_mark_eV": -9.5, "upper_mark_eV": -2.7}, "Ga 4p": {"electrons_per_atom": 2.3, "centre_eV": -3.17, "lower_mark_eV": -6.6, "upper_mark_eV": -0.8}, "Ge 4s": {"electrons_per_atom": 1.3, "centre_eV": -9.59, "lower_mark_eV": -10.5, "upper_mark_eV": -4.6}, "Ge 4p": {"electrons_per_atom": 2.8, "centre_eV": -3.72, "lower_mark_eV": -6.1, "upper_mark_eV": -1.0}}, "states_at_the_fermi_level_per_eV_per_atom": 0.36, "mean_states_per_eV_per_atom_in_ranges_from_the_fermi_level": {"−1.5 to 0 eV": 0.49, "−0.3 to 0 eV": 0.37, "0 to 0.3 eV": 0.36, "0 to 1.5 eV": 0.52}, "shares_at_the_fermi_level_percent": {"Y 4d": 35, "Rh 4d": 32, "Ge 4p": 11, "Ga 4p": 10, "Ga 4s": 2, "Ge 4s": 1, "the rest": 8}, "states_at_the_fermi_level_per_eV_per_atom_of_its_element": {"Y 4d": 0.63, "Rh 4d": 0.28, "Ga 4s": 0.033, "Ga 4p": 0.18, "Ge 4s": 0.025, "Ge 4p": 0.2}}, "ground_state": {"method": "r²SCAN", "program": "our DFT code", "energy_above_hull_meV_per_atom": 0, "magnetic_order": "none"}, "notes_on_the_results": {"notes": ["Within 1.5 eV of the Fermi level the density of states, per eV and atom and averaged over about 0.1 eV, is highest (1.13) at the lower end of that range. Within 1.5 eV of the Fermi level it is lowest (0.34) at −0.30 eV."]}, "run_times": {"this_property": ["Our DFT code, r²SCAN single point with density of states (5 atoms, 9×9×9 k-mesh, 17×17×17 k-mesh for the density of states): 49 s on 4 vCPUs (AMD EPYC)."]}}